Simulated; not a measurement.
{"step": "CH2NH* → CH2N* + H*", "face": "IrSi(011)", "method": "r²SCAN+rVV10 single points in two plane-wave PAW programs, our DFT code and VASP 6.6.1 (at 600 eV, mostly on its GW or hard potentials, with real-space projectors and from a rough start in RPBE), on a saddle and the minima on its two sides, as rev-vdW-DF2 made them from a learned potential's path. They share the slab of 96 atoms, the k-mesh and the smearing. Both values are without spin, so that they can be compared. rev-vdW-DF2 found no moment at the saddle, though r²SCAN may have a lower, magnetic state. The minima needn't be the lowest states of the reactants and products, and a star marks what is adsorbed. This tests the programs, and says nothing of the functional's own error.", "bonded": {"before": "N to 1 Si", "top": "N to 1 Si; H to 1 Ir", "after": "N to 1 Si; H to 1 Ir"}, "top_above_the_minimum_before_it_eV": {"our DFT code": 0.883, "VASP": 0.879, "difference": "0.004 eV, 0.5% of their mean size"}, "top_above_the_minimum_after_it_eV": {"our DFT code": 0.745, "VASP": 0.742, "difference": "0.003 eV, 0.4% of their mean size"}, "run_times": ["r²SCAN+rVV10 single point on a slab in our DFT code, with a search for lower electronic states, 3 runs (101 atoms): 181 to 384 s each on 16 vCPUs (AMD EPYC, Intel Xeon)."]}